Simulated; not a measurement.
{"formula": "LaY7O12", "space_group": "I2_12_12_1", "property": "core-level binding energy in X-ray photoemission", "of": {"line": "Y 3d5/2"}, "method": {"name": "HSE06 without the valence electrons' spin–orbit coupling, with a core electron taken out of one atom in a supercell of 40 atoms, and the valence electrons relaxed (ΔSCF)", "program": "dft", "known_error": "In our tests without moments, this calculation in HSE06 put 15 measured lines of elements past Ti too low by 0.4 to 2.8 eV, so only differences between one element's crystals should be set against measurements."}, "notes": ["The hole leaves the supercell charged. The DFT code adds 0.65 eV for its periodic images, with the electrons' permittivity of 3.8 that it gives in r²SCAN.", "Counted from the valence band's top, an energy tells as much of that top as of the atom's charge, and a spectrum that is counted from the Fermi level would lie higher.", "The sites of Y are numbered as the structure lists them, and a value without a site is the mean over its atoms.", "The energies are the calculation's own, with no measured line to set their scale. In the supercell, the DFT code's search for a lower state of the electrons was off. Satellites, vibrations and surfaces are left out.", "The remaining notes are on the crystal's structure and ground state.", "The gap in r²SCAN is typically 20 to 30% too narrow, by our tests."], "structure": {"cell": {"a": 10.697, "b": 10.707, "c": 10.721}, "sites": [["La", "4c", 0, 0.25, 0.2214], ["Y", "4a", 0.2852, 0, 0.25], ["Y", "4a", 0.7786, 0, 0.25], ["Y", "4b", 0.25, 0.214, 0], ["Y", "4b", 0.25, 0.7178, 0], ["Y", "4c", 0, 0.25, 0.7172], ["Y", "8d", 0.0025, 0.4989, 0.9955], ["O", "8d", 0.0977, 0.141, 0.869], ["O", "8d", 0.104, 0.3658, 0.3765], ["O", "8d", 0.1289, 0.4001, 0.6432], ["O", "8d", 0.1335, 0.0897, 0.134], ["O", "8d", 0.1394, 0.1305, 0.5988], ["O", "8d", 0.146, 0.3711, 0.0971]], "relaxed_in": "r²SCAN", "starting_structure": "a guess, made by putting other elements into another crystal's structure, and relaxing or resizing it with learned potentials"}, "values": {"binding_energy_from_the_valence_band_top_eV": 153.04, "binding_energy_from_the_valence_band_top_by_site_eV": {"Y1": 153.04, "Y2": 153.02, "Y3": 153.01, "Y4": 153.02, "Y5": 152.94, "Y6": 153.13}, "counted_from": "the valence band's top"}, "ground_state": {"method": "r²SCAN", "program": "dft", "energy_above_hull_meV_per_atom": 13, "magnetic_order": "none"}, "notes_on_the_results": {"notes": ["The same calculation in plain r²SCAN gives a mean of 155.06 eV. Part of that difference is the core's own, and alike in all of the element's crystals."]}, "run_times": {"this_property": ["HSE06 single point (40 atoms, 2×2×2 k-mesh): 31 s on 16 vCPUs (AMD EPYC).", "r²SCAN DFPT permittivity and Born charges with their ground state (40 atoms, 3×3×3 k-mesh, further k-points of its own for the field's response): 55 s on 16 vCPUs (AMD EPYC).", "pydefect, image-charge correction: 2 s on 4 vCPUs (AMD EPYC).", "HSE06 ΔSCF core-level binding energy from a ground state and a spin-polarised core-hole run, 6 runs (40 atoms, 2×2×2 k-mesh): 11 to 16 min each on 16 vCPUs (AMD EPYC), summing to 80 min.", "r²SCAN single point (40 atoms, 2×2×2 k-mesh): 16 s on 4 vCPUs (AMD EPYC).", "r²SCAN ΔSCF core-level binding energy from a ground state and a spin-polarised core-hole run, 6 runs (40 atoms, 2×2×2 k-mesh): 22 to 39 s each on 16 vCPUs (AMD EPYC), summing to 3.0 min.", "Together these used 23 vCPU-hours."]}}